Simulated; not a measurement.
{"material": "P6₃/mmc Hf(10-10) on Pna2₁ ZnGeN₂(100)", "family": "metals on semiconductors and insulators", "design": {"substrate": "ZnGeN2", "film": "Hf", "fit": 1}, "method": "One abrupt interface between two stoichiometric slabs in vacuum, at 0 K, with the film strained to the substrate. Indices are on the axes of each space group's standard setting. Each crystal was relaxed beforehand in r²SCAN+rVV10 in VASP. The learned potential PET-MAD ranked its faces and endings, and with D3 chose the arrangement, and but for magnetic metals and some other magnets set the film's thinning and inner displacements and each slab's far face, which DFT holds as they are. r²SCAN+rVV10 in our DFT code (PAW, 480 eV, dipole correction) relaxed up to 6 Å on each side of the interface, and the same atoms of each slab alone, for up to three pairs of endings. The values are those of the pair with the highest work of separation less the cost of its two cuts, which is the potential's less what the bare slabs gain in DFT. Band edges are those of the unstrained bulk crystals in HSE06, plus any spin–orbit shift from r²SCAN in VASP, lined up by the atoms' potentials in each slab's middle, and followed to the interface along any field there.", "check_against_measurements": {"summary": "The barriers were compared with published measurements on 249 pairs, whatever face was measured and with a pair's two barriers related by its measured gap, and were 0.45 eV off for electrons and 0.53 for holes (root mean square), with the largest misses on wide gaps. Their differences between two substrates under one metal beat predicting none, though for electrons only narrowly without the gaps of over 5 eV, but those between two metals on one substrate didn't: they were 0.44 eV off against 0.38, though 70% of those measured at 0.2 eV or more had the right sign. The works were compared with those of 62 pairs, mostly from liquid drops on ceramics or glass and then raised by 28% (the median by which the solid metals' calculated surface energies exceed their liquids' measured surface tensions), and were 0.76 J/m² too high on average, most of all on nitrides, SiC and diamond, and their differences were worse than predicting none (1.04 against 0.54 J/m²). The dipole is unchecked. Where two metals' barriers were calculated to differ by 0.65 eV or more, the measured difference was typically a third of that, so a ranking of metals is the calculation's, and may not hold in real contacts. The 25 electron barriers that were calculated at 0.6 eV or less, with 1.5 eV or more for holes, were 0.5 eV too low on average. About a fifth of the library was added after this comparison: most of its magnets, ordered alloys and semimetals, every crystal of over 24 atoms, and those with Pr, Nd or a noble gas. Eleven electron barriers with those metals, seven of them Cr's, were then 0.77 eV off, or 0.43 without Cr on BN, which was 2.2 eV too low. Three more were stopped unfinished.", "properties": {"electron barrier": {"bar": "missed, with an error in a change of substrate of 0.63 eV, against a bar of 0.40 and 1.31 for predicting no change", "least_change_taken_as_resolved": "0.65 eV"}, "hole barrier": {"bar": "missed, with an error in a change of substrate of 0.80 eV, against a bar of 0.40 and 1.71 for predicting no change", "least_change_taken_as_resolved": "0.8 eV"}}, "failed": {"a barrier's change between two metals on one substrate": "an error of 0.44 eV, against a bar of 0.40 and 0.38 for predicting no change", "work of separation": "an error in a change of 1.04 J/m², against a bar of 0.45 and 0.54 for predicting no change"}}, "known_limit": "Against measurements of liquid metals on crystals with a gap, this method's works of separation did worse than predicting no change. They are those of ideal, clean faces, and can be many times the measured ones, above all on diamond, SiC and nitrides.", "warnings": ["Nothing tests how far the two crystals would react in time, or whether this interface could be grown. Other faces, endings or oxygen contents can give very different values."], "substrate": {"formula": "ZnGeN2", "space_group": "Pna2_1", "lattice_lengths_A": [5.439, 6.42, 5.182], "face": "(100)", "cells_in_the_ending": 1, "outer_planes_before_relaxing": "ZnGeN₂, ZnGeN₂ at 1.0 Å, ZnGeN₂ at 2.8 Å", "on_the_relaxed_bare_face": "each element's outermost atom lies at a depth of 0.0 Å for N, 0.3 Å for Zn and 0.5 Å for Ge", "hse06_gap_eV": 3.26, "r2scan_rvv10_gap_without_spin_orbit_coupling_eV": 2.27, "spin_orbit_coupling_included": true, "bare_ionisation_energy_eV": 6.77, "bare_electron_affinity_eV": 3.5}, "film": {"formula": "Hf", "space_group": "P6_3/mmc", "lattice_lengths_A": [3.183, 3.183, 5.022], "face": "(10-10)", "cells_in_the_ending": 1, "outer_planes_before_relaxing": "Hf, Hf at 0.9 Å, Hf at 2.8 Å", "note": "The lattice lengths are the unstrained crystal's, and the bare levels the strained film's.", "bare_work_function_eV": 4.03}, "fit": "2 cells of Hf(10-10) on 1 of ZnGeN₂(100), with [0001] along [001], in 33.3 Å² and 76 atoms; the film is strained by +3.2% and +0.9% in the plane and −0.7% along its normal", "values": {"electron_barrier_eV": 1.15, "hole_barrier_eV": 2.11, "work_of_separation_J_per_m2": 4.28, "shortest_distance_across_A": 1.98, "interface_dipole_eV": -0.62}, "standard_errors": {}, "definitions": {"electron_barrier_eV": "The substrate's conduction edge less the Fermi level.", "hole_barrier_eV": "The Fermi level less the substrate's valence edge.", "work_of_separation_J_per_m2": "The energy to part the interface into two relaxed slabs, with the film still strained.", "shortest_distance_across_A": "The shortest distance between an atom of the substrate and one of the film.", "interface_dipole_eV": "How far joining raises the film's levels against the substrate's, from where a common vacuum level puts them."}, "search": ["the learned potential PET-MAD, with D3's dispersion, relaxed 32 placings, and has a work of separation of 4.13 J/m² for this one", "ZnGeN₂ ends, before relaxing and in one cell of its face, in ZnGeN₂, ZnGeN₂ at 1.0 Å, ZnGeN₂ at 2.8 Å", "Hf ends, before relaxing and in one cell of its face, in Hf, Hf at 0.9 Å, Hf at 2.8 Å"], "other_endings": [], "bonding": "shortest distance across 1.98 Å (Hf–N, the film's atom first); contacts within 1.17 times their covalent radii and 0.7 Å of both atoms' shortest: Hf–N 6.0 per nm² at 1.98–2.05 Å, Hf–Zn 6.0 per nm² at 3.06–3.08 Å, Hf–Ge 6.0 per nm² at 3.08–3.20 Å", "structure": {"cell_A": [[5.182, 0.0, 0.0], [0.0, 6.42, 0.0], [0.0, 0.0, 44.8]], "symbols": "N Zn Ge N N Ge Zn N N Zn Ge N N Ge Zn N N Zn Ge N N Ge Zn N N Zn Ge N N Ge Zn N N Zn Ge N N Ge Zn N N Zn Ge N N Ge Zn N N Zn Ge N N Ge Zn N Hf Hf Hf Hf Hf Hf Hf Hf Hf Hf Hf Hf Hf Hf Hf Hf Hf Hf Hf Hf", "substrate_atoms": 56, "positions_from_the_learned_potential_A": [[0.56, 5.56, 6.93], [2.41, 5.64, 7.22], [2.47, 2.46, 7.42], [0.74, 2.5, 7.19], [3.35, 3.98, 7.78], [0.04, 4.11, 7.81], [0.0, 0.76, 7.83], [3.17, 0.9, 8.02], [0.54, 4.1, 9.67], [2.57, 4.03, 9.81], [2.58, 0.79, 9.84], [0.73, 0.71, 9.86], [3.34, 5.7, 10.57], [0.02, 5.6, 10.61], [0.01, 2.41, 10.65], [3.15, 2.32, 10.73], [0.56, 5.52, 12.4], [2.6, 5.62, 12.47], [2.59, 2.41, 12.51], [0.73, 2.5, 12.57], [3.32, 3.92, 13.29], [5.18, 4.01, 13.35], [0.0, 0.8, 13.38], [3.15, 0.9, 13.46], [0.56, 4.11, 15.12], [2.6, 4.01, 15.19], [2.59, 0.8, 15.23], [0.73, 0.71, 15.29], [3.32, 5.71, 16.01], [5.18, 5.62, 16.06], [0.0, 2.41, 16.1], [3.15, 2.31, 16.18], [0.56, 5.52, 17.84], [2.6, 5.62, 17.91], [2.59, 2.41, 17.95], [0.73, 2.5, 18.01], [3.32, 3.92, 18.73], [5.18, 4.01, 18.78], [0.0, 0.8, 18.82], [3.15, 0.9, 18.9], [0.55, 4.11, 20.56], [2.58, 4.03, 20.6], [2.59, 0.81, 20.65], [0.73, 0.71, 20.74], [3.32, 5.71, 21.44], [5.18, 5.62, 21.52], [5.18, 2.42, 21.55], [3.14, 2.34, 21.56], [0.58, 5.52, 23.3], [2.6, 5.62, 23.32], [2.6, 2.39, 23.31], [0.74, 2.49, 23.46], [3.35, 3.9, 24.12], [0.11, 4.03, 24.35], [0.13, 0.78, 24.43], [3.21, 0.9, 24.19], [0.41, 2.35, 37.87], [3.0, 0.74, 37.04], [0.41, 0.75, 35.26], [3.0, 5.56, 34.36], [0.41, 2.35, 32.52], [3.0, 0.75, 31.62], [0.41, 0.75, 29.77], [2.99, 5.56, 28.88], [0.42, 2.35, 27.09], [3.0, 0.73, 26.17], [0.41, 5.56, 37.87], [3.0, 3.95, 37.04], [0.41, 3.96, 35.26], [3.0, 2.35, 34.36], [0.41, 5.56, 32.52], [3.0, 3.96, 31.62], [0.41, 3.95, 29.77], [3.0, 2.35, 28.88], [0.41, 5.55, 27.06], [3.04, 3.99, 26.17]], "relaxed_positions_A": [[0.56, 5.56, 6.93], [2.41, 5.64, 7.22], [2.47, 2.46, 7.42], [0.74, 2.5, 7.19], [3.35, 3.98, 7.78], [0.04, 4.11, 7.81], [0.0, 0.76, 7.83], [3.17, 0.9, 8.02], [0.54, 4.1, 9.67], [2.57, 4.03, 9.81], [2.58, 0.79, 9.84], [0.73, 0.71, 9.86], [3.34, 5.7, 10.57], [0.02, 5.6, 10.61], [0.01, 2.41, 10.65], [3.15, 2.32, 10.73], [0.56, 5.52, 12.4], [2.6, 5.62, 12.47], [2.59, 2.41, 12.51], [0.73, 2.5, 12.57], [3.32, 3.92, 13.29], [5.18, 4.01, 13.35], [0.0, 0.8, 13.38], [3.15, 0.9, 13.46], [0.56, 4.11, 15.12], [2.6, 4.01, 15.19], [2.59, 0.8, 15.23], [0.73, 0.71, 15.29], [3.32, 5.71, 16.01], [5.18, 5.62, 16.06], [0.0, 2.41, 16.1], [3.15, 2.31, 16.18], [0.56, 5.52, 17.84], [2.6, 5.62, 17.91], [2.59, 2.41, 17.95], [0.73, 2.5, 18.01], [3.32, 3.92, 18.73], [5.18, 4.01, 18.78], [0.0, 0.8, 18.82], [3.15, 0.9, 18.9], [0.55, 4.11, 20.56], [2.58, 4.03, 20.61], [2.59, 0.81, 20.66], [0.73, 0.71, 20.74], [3.33, 5.72, 21.44], [5.19, 5.61, 21.53], [5.18, 2.42, 21.56], [3.15, 2.34, 21.56], [0.59, 5.52, 23.3], [2.61, 5.62, 23.32], [2.59, 2.39, 23.31], [0.74, 2.49, 23.46], [3.36, 3.9, 24.11], [0.12, 4.04, 24.38], [0.15, 0.77, 24.47], [3.22, 0.91, 24.19], [0.41, 2.34, 37.8], [3.0, 0.74, 36.97], [0.41, 0.74, 35.19], [3.0, 5.56, 34.29], [0.41, 2.35, 32.45], [3.01, 0.74, 31.55], [0.41, 0.74, 29.71], [2.99, 5.55, 28.84], [0.43, 2.35, 27.08], [2.98, 0.72, 26.15], [0.41, 5.55, 37.8], [3.0, 3.95, 36.97], [0.41, 3.95, 35.19], [3.0, 2.35, 34.29], [0.41, 5.56, 32.45], [3.01, 3.95, 31.55], [0.41, 3.94, 29.71], [3.0, 2.35, 28.84], [0.41, 5.54, 27.06], [3.03, 3.98, 26.14]], "largest_force_eV_per_A": 0.04}, "run_times": ["structure search with the learned potential PET-MAD and D3 (76 atoms): 152 s on 16 vCPUs (Intel Xeon).", "r²SCAN+rVV10 potentials and edges of a bulk crystal in our DFT code (16 atoms): 10 s on 16 vCPUs (AMD EPYC).", "HSE06 band edges of a bulk crystal in our DFT code (16 atoms): 16 s on 16 vCPUs (AMD EPYC).", "r²SCAN+rVV10 relaxation of a slab in our DFT code, 3 runs (20 to 76 atoms): 28 to 385 s each on 16 vCPUs (AMD EPYC, Intel Xeon).", "r²SCAN+rVV10 single point of a slab in our DFT code, 3 runs (20 to 76 atoms): 79 to 279 s each on 16 vCPUs (Intel Xeon)."]}